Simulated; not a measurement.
{"series": "Wet etching by HF₂⁻, with 6 further water molecules: Si–NH₂, with NH₂ or OH on the centre", "what_changes": "the number of OH groups on the centre", "about": "These values are gathered from the members' own records, and the series may have further members that aren't given here. A pair of members is compared in the methods that have both. The methods disagree on it if two put it in opposite orders, each by more than any stated margin, and it's otherwise too close to tell if one is within that margin. Signs are counted likewise. A percentage is null where the mean size is within the margin. Agreement between methods doesn't show that they're right.", "quantities": [{"quantity": "the free-energy barrier at 25 °C, in kJ/mol, as the largest rise from the separate reactants, their complex or an intermediate", "methods_and_checks": ["Each cluster is a free molecule, whose name gives the bond that breaks after a dash, or as atoms 1 and 2 of its SMILES, and one step's rate isn't a film's etch rate. The functionals' values are def2-TZVPD single points by PySCF 2.15.1, in SMD water unless another continuum is named, on B3LYP-D4's structures, which a learned potential proposed, and with B3LYP-D4's vibrations. Any CCSD(T) is Psi4 1.11's DLPNO, with MP2's correction to the basis limit and ωB97M-V's solvation. The separate reactants are the cluster alone, and the etchant with its waters, each at 1 mol/L but for water, which is pure. Every method's barrier is along the path whose top is the lowest found by ωB97M-V, though it may start from a minimum beside that path, and every method's highest free energy is on that same path, which needn't be the lowest by the other methods. These calculations missed their check against measurements. ωB97M-V's barriers are 13 kJ/mol (17%) off on average for molecules in water, and order 49 of 53 clearly different pairs rightly, but its differences are about as far off as the measured ones are large. Against films' etch rates it's 27 kJ/mol (30%) off for Si, Ge and their compounds, and 44 (54%) too low for metals' oxides. It orders only 24 of 35 clear pairs of films rightly, and wrongly makes nitride faster than silica in dilute HF, and Ge slower than Si in H₂O₂."], "members": [{"member": "Si(NH₂)₃–NH₂", "note": "Associative.", "ωB97M-V": 22.7, "PBE0-D3(BJ)": 27.4, "r²SCAN-D4": 26.4, "LC-ωPBE-D3(BJ)": 28.8, "ωB97M-V in C-PCM": 39.9}, {"member": "Si(OH)₃–NH₂", "note": "Associative.", "ωB97M-V": 23.9, "PBE0-D3(BJ)": 33.9, "r²SCAN-D4": 26.6, "LC-ωPBE-D3(BJ)": 26.6, "ωB97M-V in C-PCM": 28.4}], "agreement": {"margin": 4.0, "all methods": {"on_each_member's_sign": {"agree": 2, "disagree": 0}, "on_each_pair's_order": {"agree": 0, "disagree": 1}}, "PBE0-D3(BJ) against ωB97M-V": {"on_each_member's_sign": {"agree": 2, "disagree": 0}, "on_each_pair's_order": {"agree": 0, "disagree": 0, "too_close_to_tell": 1}, "mean_difference": 7.35, "mean_absolute_difference_as_percent_of_the_mean_size": 31.5, "mean_absolute_difference_in_changes_between_members_as_percent_of_their_mean_size": null}, "r²SCAN-D4 against ωB97M-V": {"on_each_member's_sign": {"agree": 2, "disagree": 0}, "on_each_pair's_order": {"agree": 0, "disagree": 0, "too_close_to_tell": 1}, "mean_difference": 3.2, "mean_absolute_difference_as_percent_of_the_mean_size": 13.7, "mean_absolute_difference_in_changes_between_members_as_percent_of_their_mean_size": null}, "LC-ωPBE-D3(BJ) against ωB97M-V": {"on_each_member's_sign": {"agree": 2, "disagree": 0}, "on_each_pair's_order": {"agree": 0, "disagree": 0, "too_close_to_tell": 1}, "mean_difference": 4.4, "mean_absolute_difference_as_percent_of_the_mean_size": 18.9, "mean_absolute_difference_in_changes_between_members_as_percent_of_their_mean_size": null}, "ωB97M-V in C-PCM against ωB97M-V": {"on_each_member's_sign": {"agree": 2, "disagree": 0}, "on_each_pair's_order": {"agree": 0, "disagree": 0, "too_close_to_tell": 1}, "mean_difference": 10.8, "mean_absolute_difference_as_percent_of_the_mean_size": 46.6, "mean_absolute_difference_in_changes_between_members_as_percent_of_their_mean_size": null}}}, {"quantity": "the path's highest free energy above the separate reactants at 25 °C, in kJ/mol", "methods_and_checks": ["Each cluster is a free molecule, whose name gives the bond that breaks after a dash, or as atoms 1 and 2 of its SMILES, and one step's rate isn't a film's etch rate. The functionals' values are def2-TZVPD single points by PySCF 2.15.1, in SMD water unless another continuum is named, on B3LYP-D4's structures, which a learned potential proposed, and with B3LYP-D4's vibrations. Any CCSD(T) is Psi4 1.11's DLPNO, with MP2's correction to the basis limit and ωB97M-V's solvation. The separate reactants are the cluster alone, and the etchant with its waters, each at 1 mol/L but for water, which is pure. Every method's barrier is along the path whose top is the lowest found by ωB97M-V, though it may start from a minimum beside that path, and every method's highest free energy is on that same path, which needn't be the lowest by the other methods. These calculations missed their check against measurements. ωB97M-V's barriers are 13 kJ/mol (17%) off on average for molecules in water, and order 49 of 53 clearly different pairs rightly, but its differences are about as far off as the measured ones are large. Against films' etch rates it's 27 kJ/mol (30%) off for Si, Ge and their compounds, and 44 (54%) too low for metals' oxides. It orders only 24 of 35 clear pairs of films rightly, and wrongly makes nitride faster than silica in dilute HF, and Ge slower than Si in H₂O₂."], "members": [{"member": "Si(NH₂)₃–NH₂", "ωB97M-V": 20.3, "PBE0-D3(BJ)": 17.8, "r²SCAN-D4": 14.2, "LC-ωPBE-D3(BJ)": 15.7, "ωB97M-V in C-PCM": 39.9}, {"member": "Si(OH)₃–NH₂", "ωB97M-V": 23.9, "PBE0-D3(BJ)": 24.7, "r²SCAN-D4": 15.3, "LC-ωPBE-D3(BJ)": 23.6, "ωB97M-V in C-PCM": 28.4}], "agreement": {"margin": 4.0, "all methods": {"on_each_member's_sign": {"agree": 2, "disagree": 0}, "on_each_pair's_order": {"agree": 0, "disagree": 1}}, "PBE0-D3(BJ) against ωB97M-V": {"on_each_member's_sign": {"agree": 2, "disagree": 0}, "on_each_pair's_order": {"agree": 0, "disagree": 0, "too_close_to_tell": 1}, "mean_difference": -0.85, "mean_absolute_difference_as_percent_of_the_mean_size": 7.5, "mean_absolute_difference_in_changes_between_members_as_percent_of_their_mean_size": null}, "r²SCAN-D4 against ωB97M-V": {"on_each_member's_sign": {"agree": 2, "disagree": 0}, "on_each_pair's_order": {"agree": 0, "disagree": 0, "too_close_to_tell": 1}, "mean_difference": -7.35, "mean_absolute_difference_as_percent_of_the_mean_size": 33.3, "mean_absolute_difference_in_changes_between_members_as_percent_of_their_mean_size": null}, "LC-ωPBE-D3(BJ) against ωB97M-V": {"on_each_member's_sign": {"agree": 2, "disagree": 0}, "on_each_pair's_order": {"agree": 0, "disagree": 0, "too_close_to_tell": 1}, "mean_difference": -2.45, "mean_absolute_difference_as_percent_of_the_mean_size": 11.1, "mean_absolute_difference_in_changes_between_members_as_percent_of_their_mean_size": null}, "ωB97M-V in C-PCM against ωB97M-V": {"on_each_member's_sign": {"agree": 2, "disagree": 0}, "on_each_pair's_order": {"agree": 0, "disagree": 0, "too_close_to_tell": 1}, "mean_difference": 12.0, "mean_absolute_difference_as_percent_of_the_mean_size": 54.5, "mean_absolute_difference_in_changes_between_members_as_percent_of_their_mean_size": null}}}]}